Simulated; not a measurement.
{"formula": "Ca4ScSn3", "space_group": "I4/mcm", "property": "plasma frequency and Fermi velocity", "method": {"name": "r²SCAN", "program": "The DFT code and BoltzTraP2 26.3.1", "known_error": "In our tests on 28 metals, its plasma frequencies missed the measured ones by 13% in the median and were mostly too high, most of all in the magnets Fe and FeSn, at 1.7 and 2.6 times the measured."}, "notes": ["BoltzTraP2 interpolated the bands from 2418 irreducible k-points. The sums over the Fermi surface are at 300 K, without spin–orbit coupling. The plasma frequency is Drude's, unscreened. All electrons are taken to have one mean free path λ, which isn't calculated. Correlations that make electrons heavier are left out."], "caution": "Some of these results are doubtful; see the notes after them.", "values": {"plasma_frequency_eV": 2.22, "rms_fermi_velocity_1e5_m_per_s": 5.48, "resistivity_times_mean_free_path_1e-16_ohm_m2": 79.8, "lowest_plasma_frequency_eV": 0.51, "highest_plasma_frequency_eV": 3.78, "resistivity_times_mean_free_path_along_best_axis_1e-16_ohm_m2": 30.8, "resistivity_times_mean_free_path_along_worst_axis_1e-16_ohm_m2": 392}, "structure": {"cell": {"a": 12.215, "c": 6.265}, "sites": [["Ca", "16k", 0.0854, 0.2139, 0], ["Sc", "4b", 0, 0.5, 0.25], ["Sn", "4a", 0, 0, 0.25], ["Sn", "8h", 0.1461, 0.6461, 0]], "relaxed_in": "r²SCAN", "starting_structure": "a guess, made by putting other elements into another crystal's structure, and relaxing or resizing it with learned potentials"}, "ground_state": {"method": "r²SCAN", "program": "dft", "energy_above_hull_meV_per_atom": 0, "magnetic_order": "none"}, "notes_on_the_results": {"notes": ["The plasma frequency is 0.51 eV in the ab plane and 3.78 along c, with a root mean square of 2.22. On their own k-mesh, these sums have 0.18 states per eV and atom at the Fermi level.", "The resistivity times λ is 392 × 10⁻¹⁶ Ω m² in the ab plane and 30.8 along c, with a harmonic mean of 79.8.", "Its free electrons move almost only along one direction. Such a metal often opens a gap by a Peierls distortion, which needs a larger cell or less symmetry than the relaxation allows."]}, "run_times": {"this_property": ["r²SCAN single point with band energies, 10 runs (16 atoms, 160 k-points): from 16 s (bands at 26 k-points) to 1.9 min (bands at 1,209 k-points) on 16 vCPUs (AMD EPYC), summing to 9.2 min.", "BoltzTraP2, band interpolation and Boltzmann transport, 5 runs (16 atoms, 5 bands): from 3 s (26 irreducible k-points) to 42 s (2,418 irreducible k-points) on 4 vCPUs (AMD EPYC), summing to 57 s.", "Together these used 2.5 vCPU-hours."]}}